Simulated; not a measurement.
{"reaction": "SiHCl3 + SiH2Cl2 → SiCl4 + SiH3Cl", "what": "Exchange of ligands in the gas: H on Si changes places with Cl on the Si of SiH2Cl2.", "about": "One reaction of two uncharged molecules in the gas. The first is a precursor for atomic layer or chemical vapour deposition, a fragment of one or the product of its earlier exchanges, and the other a co-reactant, etchant, by-product or radical that it may meet. Such reactions run where doses overlap, and are only analogues of those on a surface. The reaction was listed by rule, so the same pair may react faster in another way, and its molecules may never have been made. Each is taken as a monomer, though some, such as BH3 and many of Al's, dimerise. Formulas show which atoms are joined, and no multiple bonds.", "method": {"program": "PySCF 2.15.1, in Gaussian basis sets with density fitting. Elements beyond Kr have scalar-relativistic core potentials, and lighter ones no relativity.", "search": "The learned potential OrbMol-v2 searched each molecule's shapes, conformers and spins. It sought the path from random guesses with the bonds half made, and by drawing the free molecules together, and followed each saddle down on both sides. Isomers of one complex are taken to interconvert freely.", "structures": "The lowest few forms of each molecule and the lowest path's saddles were relaxed in ωB97X-D3(BJ), in def2-TZVP with def2-SVP on C and H. So were that path's intermediates, and the reactants' complex and the deepest one where the potential binds them by over 34 kJ/mol, in one whole spin. That functional also gave the harmonic vibrations (by finite differences), the dipoles, the Mayer bond orders and the Hirshfeld charges, whose free atoms are spherical, spin-restricted Hartree–Fock ones.", "energies": "Single points on those structures in def2-TZVPD, with no counterpoise correction. ωB97M-V is the main method, and each molecule has the spin that is lowest in it. Open shells are unrestricted, and so is a singlet saddle, pair's complex or molecule with a partly filled d shell, where ωB97X-D3(BJ) finds that lower. Those states were tested for stability only in that functional, from which the others start. The d⁰ molecules of Cr, Ru and Os were tested too, unless a doubt says otherwise, but are taken as open shells only where all four functionals prefer that by 8 kJ/mol or more, since exact exchange favours it. Other singlet molecules are restricted and untested. r²SCAN has no exact exchange, and usually puts barriers too low. Spin–orbit coupling is left out, but for the levels of free O, OH and halogen atoms, which are from separate first-order PBE0 runs in our DFT code.", "CCSD(T)": "On restricted Hartree–Fock orbitals with a frozen core, in def2-TZVPP, plus MP2's change on going to def2-QZVPP. It isn't extrapolated to a complete basis. Transition metals' outer s and p shells, and the d shells of Ga to Br and In to I, are correlated in these valence bases with no counterpoise correction, which overbinds their saddles and complexes (by up to 26 kJ/mol, or 39%, in a few tests in MP2).", "thermal_terms": "Ideal gases at 1 bar, of rigid rotors with unscaled harmonic vibrations, each in one conformer. The entropy of modes under about 100 cm⁻¹ is damped by Grimme's formula. All the methods share these terms.", "rates": "Transition-state theory from the free reactants over each saddle, with Eckart's tunnelling. That is in series with their meeting, as hard spheres 5 Å across, and with the products' parting, by detailed balance with such a meeting (or for a single product, with its falling apart at kT/h). They're forward rates, in the limit of high pressure, with any complex in a steady state. An error of 10 kJ/mol changes one eightfold at 300 °C. The shared entropies' error can be tenfold too, and isn't in the spread."}, "known_errors": ["Against measurements on small molecules, ωB97M-V missed three of our five marks. Its reaction enthalpies are off by 7 kJ/mol on average (8%) in 27 cases with no transition metal, which passed, and by 20 (24%) in 14 with one, which missed. Its 16 rates of abstraction are off threefold on average, which passed. Its 12 other rates are off twentyfold, and their changes between like cases by 106%, which missed. The worst are its only two of transition metals: Ti(NMe2)4 with NH3 is ten million times too slow, for no known reason, and Fe(CO)4 with H2, which changes spin, 20,000 times too fast. Its 20 activation energies are off by 7 kJ/mol (42%), which missed. In that order CCSD(T), which lacks that Ti case, is off by 6%, 16%, elevenfold, eightfold and 21%. Four more cases have no calculated rate. Nearly all the rates are of silanes and germanes, and none is of Mo, W, Ru, Rh or Ir, nor of an exchange between centres, a silylation, an addition to an oxo or a transfer of O.", "In 47 random cases with a rate, most of them small, a separate search from other random starts gave one over ten times higher in 1 (2%), by 300,000 times, and over ten times lower in 2.", "DFT refines only the potential's lowest saddle for a stage, unless that fails. "], "molecules": {"SiHCl3": {"spin": "singlet", "reacting_bonds": ["Si–H 1.47 Å, order 0.94"], "charges_e": ["Si +0.35"], "dipole_D": 0.83, "symmetry_number": 3}, "SiH2Cl2": {"spin": "singlet", "reacting_bonds": ["Si–Cl 2.04 Å, order 1.18"], "charges_e": ["Si +0.35"], "dipole_D": 1.23, "symmetry_number": 2}, "SiCl4": {"spin": "singlet", "reacting_bonds": ["Si–Cl 2.02 Å, order 1.25"], "charges_e": ["Si +0.34"], "dipole_D": 0.01, "symmetry_number": 12}, "SiH3Cl": {"spin": "singlet", "reacting_bonds": ["Si–H 1.48 Å, order 0.95"], "charges_e": ["Si +0.34"], "dipole_D": 1.34, "symmetry_number": 3}}, "reaction_enthalpy_at_298_K_kJ_mol": {"ωB97M-V": 6.4, "PW6B95-D3(BJ)": 7.3, "PBE0-D3(BJ)": 7.1, "r²SCAN-D4": 6.8, "CCSD(T)": 7.5, "range": "1.1 kJ/mol, of values near zero", "signs": "agree"}, "of_which_zero_point_kJ_mol": -3.0, "reaction_entropy_at_298_K_J_mol_K": -19.0, "ωB97M-V_reaction_free_energy_at_1_bar_kJ_mol": {"100 °C": 13.5, "200 °C": 15.4, "300 °C": 17.3, "400 °C": 19.2}, "paths": [{"whole_spin": "singlet", "tries": 192, "path": "The lowest found. A lower one may exist.", "stages": [{"saddle_between": "the reactants' complex and the products' complex, by descents in DFT", "imaginary_mode_cm-1": "242i", "enthalpy_over_the_free_reactants_at_298_K_kJ_mol": {"ωB97M-V": 186.5, "PW6B95-D3(BJ)": 175.5, "PBE0-D3(BJ)": 170.1, "r²SCAN-D4": 175.3, "CCSD(T)": 195.7, "range": "25.6 kJ/mol, 14% of their mean size", "signs": "agree"}, "of_which_zero_point_kJ_mol": 1.8, "entropy_at_298_K_J_mol_K": -163.8, "parting": ["Si–H 1.70 Å, order 0.41", "Si–Cl 2.40 Å, order 0.54"], "forming": ["Si–Cl 2.15 Å, order 0.88", "Si–H 1.60 Å, order 0.52"], "other_bonds_between_the_two": ["Si–Si 2.97 Å, order 0.14"], "charge_on_the_first_reactants_atoms_e": -0.1, "structure_Å": "Cl 0.00 0.00 0.00; Si -1.21 1.57 -0.47; H -1.83 1.29 1.08; Cl -3.13 1.25 -1.05; Cl -0.37 2.16 -2.27; Cl -0.79 3.42 0.53; Si -1.91 2.30 2.33; H -1.40 1.19 3.16; H -3.35 2.51 2.12; Cl -1.34 3.90 3.54"}]}], "rates": {"°C": [100, 200, 300, 400], "log10_rate_constant_cm3_per_molecule_and_s": {"ωB97M-V": [-41.2, -35.6, -31.9, -29.3], "PW6B95-D3(BJ)": [-39.6, -34.4, -30.9, -28.5], "PBE0-D3(BJ)": [-38.9, -33.8, -30.4, -28.0], "r²SCAN-D4": [-39.6, -34.3, -30.9, -28.4], "CCSD(T)": [-42.5, -36.6, -32.7, -30.0], "range": [3.6, 2.8, 2.3, 2.0]}, "ωB97M-V_log10_chance_per_collision": [-31.6, -26.1, -22.5, -19.9], "ωB97M-V_limited_at_300_°C_by": "a saddle", "ωB97M-V_tunnelling_factor_at_the_highest_saddle": [1.0, 1.0, 1.0, 1.0]}, "run_times": ["search over shapes, conformers and spins, with the learned potential OrbMol-v2, 4 runs (5 atoms): 10 to 15 s each on 4 vCPUs (AMD EPYC, Intel Xeon).", "ωB97X-D3(BJ) relaxations and vibrations, and single points in four functionals, in PySCF, 2 runs (5 atoms): 83 to 105 s each on 8 vCPUs (AMD EPYC, Intel Xeon).", "ωB97X-D3(BJ) relaxations and vibrations, and single points in four functionals, in PySCF, 2 runs (5 atoms): 37 to 66 s each on 4 vCPUs (AMD EPYC).", "search for a reaction's path, with the learned potential OrbMol-v2, 2 runs (10 atoms): 120 to 370 s each on 16 vCPUs (AMD EPYC, Intel Xeon).", "ωB97X-D3(BJ) saddle search and vibrations, and single points in four functionals, in PySCF (10 atoms): 2,623 s on 8 vCPUs (AMD EPYC).", "CCSD(T) in a triple-zeta basis, and MP2 in that and a quadruple-zeta one, in PySCF (10 atoms): 890 s on 16 vCPUs (AMD EPYC).", "CCSD(T) in a triple-zeta basis, and MP2 in that and a quadruple-zeta one, in PySCF, 3 runs (5 atoms): 24 to 143 s each on 4 vCPUs (AMD EPYC).", "CCSD(T) in a triple-zeta basis, and MP2 in that and a quadruple-zeta one, in PySCF (5 atoms): 164 s on 8 vCPUs (AMD EPYC)."]}